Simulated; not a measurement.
{"material": "Pm-3m LaPd₃(100) on Fm-3m KBr(100)", "family": "metals on semiconductors and insulators", "design": {"substrate": "KBr", "film": "LaPd3", "fit": 1}, "method": "One abrupt interface between two stoichiometric slabs in vacuum, at 0 K, with the film strained to the substrate. Indices are on the axes of each space group's standard setting. Each crystal was relaxed beforehand in r²SCAN+rVV10 in VASP. The learned potential PET-MAD ranked its faces and endings, and with D3 chose the arrangement, and but for magnetic metals and some other magnets set the film's thinning and inner displacements and each slab's far face, which DFT holds as they are. r²SCAN+rVV10 in our DFT code (PAW, 480 eV, dipole correction) relaxed up to 6 Å on each side of the interface, and the same atoms of each slab alone, for up to three pairs of endings. The values are those of the pair with the highest work of separation less the cost of its two cuts, which is the potential's less what the bare slabs gain in DFT. That pair's bare film is then compared, by its shape, with a table, made once beforehand, of the substrates that this library's calculations relaxed for the same cut of its face. Here the most like of them lies clearly above the lowest in a cell that tiles this one, of those with no more paired anions. So the film is also started from that lowest slab, strained to fit, and relaxed and run in the same way as the search's. It ends 0.12 J/m² lower, so the work of separation, the film's bare levels and the dipole are that film's. Band edges are those of the unstrained bulk crystals in HSE06, plus any spin–orbit shift, lined up by the atoms' potentials in each slab's middle, and followed to the interface along any field there. The spin–orbit shifts of KBr are from r²SCAN in VASP.", "check_against_measurements": {"summary": "The barriers were compared with published measurements on 249 pairs, whatever face was measured and with a pair's two barriers related by its measured gap, and were 0.45 eV off for electrons and 0.53 for holes (root mean square), with the largest misses on wide gaps. Their differences between two substrates under one metal beat predicting none, though for electrons only narrowly without the gaps of over 5 eV, but those between two metals on one substrate didn't: they were 0.44 eV off against 0.38, though 70% of those measured at 0.2 eV or more had the right sign. The works were compared with those of 62 pairs, mostly from liquid drops on ceramics or glass and then raised by 28% (the median by which the solid metals' calculated surface energies exceed their liquids' measured surface tensions), and were 0.76 J/m² too high on average, most of all on nitrides, SiC and diamond, and their differences were worse than predicting none (1.04 against 0.54 J/m²). The dipole is unchecked. Where two metals' barriers were calculated to differ by 0.65 eV or more, the measured difference was typically a third of that, so a ranking of metals is the calculation's, and may not hold in real contacts. The 25 electron barriers that were calculated at 0.6 eV or less, with 1.5 eV or more for holes, were 0.5 eV too low on average. About a fifth of the library was added after this comparison: most of its magnets, ordered alloys and semimetals, every crystal of over 24 atoms, and those with Pr, Nd or a noble gas. Eleven electron barriers with those metals, seven of them Cr's, were then 0.77 eV off, or 0.43 without Cr on BN, which was 2.2 eV too low. Three more were stopped unfinished.", "properties": {"electron barrier": {"bar": "missed, with an error in a change of substrate of 0.63 eV, against a bar of 0.40 and 1.31 for predicting no change", "least_change_taken_as_resolved": "0.65 eV"}, "hole barrier": {"bar": "missed, with an error in a change of substrate of 0.80 eV, against a bar of 0.40 and 1.71 for predicting no change", "least_change_taken_as_resolved": "0.8 eV"}}, "failed": {"a barrier's change between two metals on one substrate": "an error of 0.44 eV, against a bar of 0.40 and 0.38 for predicting no change", "work of separation": "an error in a change of 1.04 J/m², against a bar of 0.45 and 0.54 for predicting no change"}}, "known_limit": "Against measurements of liquid metals on crystals with a gap, this method's works of separation did worse than predicting no change. They are those of ideal, clean faces, and can be many times the measured ones, above all on diamond, SiC and nitrides. Our DFT code often warns that a k-mesh, which is shifted off Γ, lacks the crystal's symmetry. For 107 bulk crystals with that warning, the HSE06 gaps were within 0.1 eV of VASP's. Its effect on the slabs is untested.", "warnings": ["Nothing tests how far the two crystals would react in time, or whether this interface could be grown. Other faces, endings or oxygen contents can give very different values."], "caution": "Some of these results are doubtful; see the notes after them.", "substrate": {"formula": "KBr", "space_group": "Fm-3m", "lattice_lengths_A": [6.545, 6.545, 6.545], "face": "(100)", "cells_in_the_ending": 1, "outer_planes_before_relaxing": "KBr, KBr at 3.3 Å", "on_the_relaxed_bare_face": "each element's outermost atom lies at a depth of 0.0 Å for Br and 0.0 Å for K", "hse06_gap_eV": 5.52, "r2scan_rvv10_gap_without_spin_orbit_coupling_eV": 5.05, "spin_orbit_coupling_included": true, "bare_ionisation_energy_eV": 6.48, "bare_electron_affinity_eV": 0.96}, "film": {"formula": "LaPd3", "space_group": "Pm-3m", "lattice_lengths_A": [4.184, 4.184, 4.184], "face": "(100)", "cells_in_the_ending": 1, "outer_planes_before_relaxing": "Pd₂, LaPd at 2.1 Å", "on_the_relaxed_bare_face": "each element's outermost atom lies at a depth of 0.0 Å for Pd and 1.9 Å for La", "note": "The lattice lengths are the unstrained crystal's, and the bare levels the strained film's.", "bare_work_function_eV": 4.77}, "fit": "5 cells of LaPd₃(100) on 4 of KBr(100), with [02-1] along [011], in 85.7 Å² and 108 atoms; the film is strained by −1.1% and −1.1% in the plane and +1.1% along its normal", "values": {"electron_barrier_eV": 2.01, "hole_barrier_eV": 3.51, "work_of_separation_J_per_m2": 0.46, "shortest_distance_across_A": 2.81, "interface_dipole_eV": null}, "standard_errors": {}, "definitions": {"electron_barrier_eV": "The substrate's conduction edge less the Fermi level.", "hole_barrier_eV": "The Fermi level less the substrate's valence edge.", "work_of_separation_J_per_m2": "The energy to part the interface into two relaxed slabs, with the film still strained.", "shortest_distance_across_A": "The shortest distance between an atom of the substrate and one of the film.", "interface_dipole_eV": "How far joining raises the film's levels against the substrate's, from where a common vacuum level puts them."}, "search": ["the learned potential PET-MAD, with D3's dispersion, relaxed 32 placings of 2 pairs of endings, and has a work of separation of 0.59 J/m² for this one, against its own bare slabs", "KBr ends, before relaxing and in one cell of its face, in KBr, KBr at 3.3 Å", "LaPd₃ ends, before relaxing and in one cell of its face, in Pd₂, LaPd at 2.1 Å"], "other_endings": ["with LaPd₃ ending in LaPd, Pd₂ at 2.1 Å, the search's own cells rank 0.26 J/m² behind in the same DFT, and that pair was taken no further"], "bonding": "shortest distance across 2.81 Å (Pd–Br, the film's atom first); contacts within 1.17 times their covalent radii and 0.7 Å of both atoms' shortest: Pd–Br 5.8 per nm² at 2.81–3.02 Å, Pd–K 10.5 per nm² at 2.98–3.59 Å", "structure": {"cell_A": [[9.256, 0.0, 0.0], [0.0, 9.256, 0.0], [0.0, 0.0, 43.2]], "symbols": "K Br K Br K Br K Br K Br K Br K Br K Br K Br K Br K Br K Br K Br K Br K Br K Br K Br K Br K Br K Br K Br K Br K Br K Br La Pd Pd Pd La Pd Pd Pd La Pd Pd Pd La Pd Pd Pd La Pd Pd Pd La Pd Pd Pd La Pd Pd Pd La Pd Pd Pd La Pd Pd Pd La Pd Pd Pd La Pd Pd Pd La Pd Pd Pd La Pd Pd Pd La Pd Pd Pd La Pd Pd Pd", "substrate_atoms": 48, "positions_from_the_learned_potential_A": [[2.32, 2.31, 6.78], [9.26, 4.63, 6.76], [0.01, 0.01, 10.03], [2.31, 2.31, 10.04], [2.31, 2.31, 13.31], [4.63, -0.0, 13.31], [0.0, 0.0, 16.58], [2.31, 2.31, 16.58], [2.31, 2.29, 19.85], [0.01, 4.63, 19.86], [9.18, 0.02, 23.02], [2.31, 2.22, 23.25], [2.32, 6.94, 6.78], [9.26, 9.25, 6.76], [0.01, 4.64, 10.03], [2.31, 6.94, 10.04], [2.31, 6.94, 13.31], [4.63, 4.63, 13.31], [-0.0, 4.63, 16.58], [2.31, 6.94, 16.58], [2.31, 6.96, 19.83], [9.23, 9.25, 19.84], [0.07, 4.57, 23.08], [2.28, 7.0, 23.17], [6.94, 2.31, 6.78], [4.63, 4.63, 6.76], [4.64, 0.01, 10.03], [6.94, 2.31, 10.04], [6.94, 2.31, 13.31], [9.26, -0.0, 13.31], [4.63, -0.0, 16.58], [6.94, 2.31, 16.58], [6.93, 2.33, 19.84], [4.61, 4.63, 19.83], [4.67, 9.2, 23.14], [6.93, 2.37, 23.19], [6.94, 6.94, 6.78], [4.63, 9.25, 6.76], [4.64, 4.64, 10.03], [6.94, 6.94, 10.04], [6.94, 6.94, 13.31], [9.26, 4.63, 13.31], [4.63, 4.63, 16.58], [6.94, 6.94, 16.58], [6.94, 6.92, 19.86], [4.64, 9.25, 19.89], [4.54, 4.63, 23.01], [6.93, 6.84, 23.34], [1.02, 6.97, 36.44], [0.09, 4.19, 36.05], [1.95, 5.12, 34.2], [8.42, 6.04, 34.2], [1.01, 6.97, 32.05], [0.09, 4.19, 32.07], [1.94, 5.11, 29.97], [8.42, 6.04, 29.97], [1.03, 6.94, 27.82], [0.06, 4.18, 27.83], [1.97, 5.16, 25.84], [8.4, 6.05, 25.82], [2.87, 3.27, 36.44], [1.95, 0.49, 36.05], [3.8, 1.42, 34.2], [1.02, 2.34, 34.2], [2.87, 3.27, 32.05], [1.94, 0.49, 32.07], [3.79, 1.41, 29.99], [1.01, 2.34, 29.97], [2.84, 3.26, 27.82], [1.96, 0.48, 27.92], [3.82, 1.48, 25.85], [1.07, 2.41, 25.74], [6.57, 5.12, 36.44], [5.65, 2.34, 36.05], [7.5, 3.27, 34.2], [4.72, 4.19, 34.2], [6.57, 5.12, 32.05], [5.64, 2.34, 32.07], [7.5, 3.27, 29.97], [4.72, 4.2, 29.97], [6.59, 5.12, 27.8], [5.65, 2.33, 27.94], [7.52, 3.22, 25.73], [4.72, 4.17, 25.96], [8.42, 1.42, 36.44], [7.5, 7.89, 36.05], [0.09, 8.82, 34.2], [6.57, 0.49, 34.2], [8.42, 1.42, 32.05], [7.49, 7.89, 32.07], [0.1, 8.82, 29.97], [6.57, 0.49, 29.99], [8.42, 1.44, 27.8], [7.48, 7.9, 27.94], [0.08, 8.82, 25.97], [6.6, 0.46, 25.85], [4.72, 8.82, 36.44], [3.8, 6.04, 36.05], [5.65, 6.97, 34.2], [2.87, 7.89, 34.2], [4.72, 8.82, 32.05], [3.79, 6.04, 32.07], [5.65, 6.98, 29.99], [2.87, 7.89, 29.98], [4.72, 8.81, 27.78], [3.82, 6.07, 27.91], [5.58, 6.91, 25.76], [2.78, 7.94, 25.75]], "relaxed_positions_A": [[2.32, 2.31, 6.78], [9.26, 4.63, 6.76], [0.01, 0.01, 10.03], [2.31, 2.31, 10.04], [2.31, 2.31, 13.31], [4.63, 0.0, 13.31], [0.0, 0.0, 16.58], [2.31, 2.31, 16.58], [2.32, 2.29, 19.86], [-0.0, 4.62, 19.85], [9.24, 0.03, 23.02], [2.33, 2.25, 23.16], [2.32, 6.94, 6.78], [9.26, 9.25, 6.76], [0.01, 4.64, 10.03], [2.31, 6.94, 10.04], [2.31, 6.94, 13.31], [4.63, 4.63, 13.31], [0.0, 4.63, 16.58], [2.31, 6.94, 16.58], [2.31, 6.94, 19.85], [9.24, 9.25, 19.82], [0.04, 4.55, 23.09], [2.29, 6.94, 23.15], [6.94, 2.31, 6.78], [4.63, 4.63, 6.76], [4.64, 0.01, 10.03], [6.94, 2.31, 10.04], [6.94, 2.31, 13.31], [9.26, 0.0, 13.31], [4.63, 0.0, 16.58], [6.94, 2.31, 16.58], [6.93, 2.31, 19.86], [4.62, 4.63, 19.82], [4.63, 9.19, 23.13], [6.9, 2.3, 23.2], [6.94, 6.94, 6.78], [4.63, 9.25, 6.76], [4.64, 4.64, 10.03], [6.94, 6.94, 10.04], [6.94, 6.94, 13.31], [9.26, 4.63, 13.31], [4.63, 4.63, 16.58], [6.94, 6.94, 16.58], [6.94, 6.93, 19.89], [4.64, 9.24, 19.87], [4.57, 4.64, 23.02], [6.96, 6.9, 23.31], [1.02, 6.98, 36.44], [0.1, 4.21, 36.05], [1.95, 5.13, 34.21], [8.43, 6.06, 34.21], [1.02, 6.98, 32.06], [0.09, 4.21, 32.07], [1.94, 5.13, 29.99], [8.42, 6.06, 29.98], [1.04, 6.96, 27.83], [0.07, 4.21, 27.86], [1.95, 5.17, 25.84], [8.39, 6.06, 25.83], [2.87, 3.28, 36.44], [1.95, 0.5, 36.05], [3.8, 1.43, 34.21], [1.02, 2.35, 34.21], [2.87, 3.28, 32.06], [1.94, 0.5, 32.07], [3.8, 1.42, 29.99], [1.01, 2.36, 29.99], [2.83, 3.27, 27.83], [1.96, 0.49, 27.93], [3.8, 1.47, 25.85], [1.06, 2.4, 25.78], [6.57, 5.13, 36.44], [5.65, 2.35, 36.05], [7.5, 3.28, 34.21], [4.72, 4.21, 34.21], [6.57, 5.13, 32.06], [5.64, 2.36, 32.07], [7.5, 3.29, 29.98], [4.72, 4.21, 29.98], [6.59, 5.15, 27.81], [5.64, 2.34, 27.94], [7.54, 3.26, 25.77], [4.73, 4.18, 25.96], [8.43, 1.43, 36.44], [7.5, 7.91, 36.05], [0.1, 8.84, 34.21], [6.57, 0.5, 34.21], [8.42, 1.43, 32.06], [7.5, 7.91, 32.07], [0.09, 8.84, 29.98], [6.57, 0.5, 29.99], [8.42, 1.46, 27.82], [7.48, 7.92, 27.93], [0.09, 8.84, 25.96], [6.6, 0.48, 25.82], [4.72, 8.84, 36.44], [3.8, 6.06, 36.05], [5.65, 6.99, 34.21], [2.87, 7.91, 34.21], [4.72, 8.83, 32.06], [3.79, 6.06, 32.07], [5.65, 6.99, 29.98], [2.87, 7.91, 29.99], [4.72, 8.82, 27.79], [3.82, 6.08, 27.91], [5.56, 6.92, 25.75], [2.79, 7.95, 25.77]], "largest_force_eV_per_A": 0.052}, "notes_on_the_results": {"warnings": ["Alone, the slab of LaPd₃ has rearranged, moving an atom of Pd by 2.3 Å. Its bare levels are that slab's, and the work is measured against it.", "The joined cell is the search's own, and wasn't started again from the lower bare film, so it may not be the lowest. A lower one would have a higher work, and could have another line-up and dipole.", "The comparison with measurements had each search's own bare slabs and joined cell, so it doesn't test a work that is found this way."], "why_null": "Values of interface_dipole_eV that aren't known to be sound are left out."}, "run_times": ["structure search with the learned potential PET-MAD and D3 (108 atoms): 108 s on 16 vCPUs (AMD EPYC).", "r²SCAN+rVV10 potentials and edges of a bulk crystal in our DFT code (2 atoms): 4 s on 16 vCPUs (AMD EPYC).", "HSE06 band edges of a bulk crystal in our DFT code (2 atoms): 13 s on 16 vCPUs (Intel Xeon).", "r²SCAN+rVV10 relaxation of a slab in our DFT code, 5 runs (48 to 108 atoms): 25 to 259 s each on 16 vCPUs (AMD EPYC, Intel Xeon).", "r²SCAN+rVV10 single point of a slab in our DFT code, 5 runs (48 to 108 atoms): 38 to 574 s each on 16 vCPUs (AMD EPYC, Intel Xeon).", "r²SCAN+rVV10 relaxation of the film that starts from the table's slab in our DFT code (60 atoms): 67 s on 16 vCPUs (Intel Xeon).", "r²SCAN+rVV10 single point of the film that starts from the table's slab in our DFT code (60 atoms): 106 s on 16 vCPUs (Intel Xeon).", "HSE06 band edges of KBr, at listed points and over the zone, in our DFT code (2 atoms): 7 s on 16 vCPUs (AMD EPYC)."]}